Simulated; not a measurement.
{"formula": "Sc2NiSn2", "space_group": "C2/m", "property": "Bader charges", "method": {"name": "r²SCAN, with Bader's analysis of the density", "program": "our DFT code", "known_error": "In our tests on over 100 crystals, our DFT code's and VASP's mean charges of an element differed by 0.01 e in the median, and by about 0.3 e at most, in perchlorates, where our DFT code's match a calculation with all the electrons."}, "notes": ["Sites are numbered by element in the order of the structure's list, and are given only where an element's atoms differ by 0.05 e or more.", "A Bader charge is not an oxidation state: in a salt it's usually smaller, and in an alloy it also counts how the atoms share the space.", "Our own script averages the atoms' charges, and gives any maximum of the density on a bond between two like atoms of a non-metal or metalloid to those atoms.", "Electrons between the atoms, as in an electride, count as an atom's unless the density has a maximum there.", "The values leave out spin–orbit coupling."], "values": {"mean_charges_e": {"Sc": 1.5, "Ni": -0.97, "Sn": -1.01}, "charges_of_unlike_sites_e": {"Sn1": -0.65, "Sn2": -1.37}, "mean_basin_volumes_Å3": {"Sc": 12.6, "Ni": 18.8, "Sn": 29.0}}, "structure": {"cell": {"a": 10.362, "b": 4.235, "c": 10.354, "beta": 116.04}, "sites": [["Sc", "4i", -0.0002, 0, 0.1691], ["Sc", "4i", 0.1784, 0, 0.6207], ["Ni", "4i", 0.2896, 0, 0.1716], ["Sn", "4i", 0.3407, 0, 0.9394], ["Sn", "4i", 0.4614, 0, 0.6188]], "relaxed_in": "r²SCAN", "starting_structure": "a guess, made by putting other elements into a known structure and scaling its cell"}, "ground_state": {"method": "r²SCAN", "program": "our DFT code", "energy_above_hull_meV_per_atom": 43, "magnetic_order": "none"}, "run_times": {"this_property": ["Our DFT code, r²SCAN single point with Bader charges (10 atoms, 480 k-points): 22 s on 16 vCPUs (AMD EPYC)."]}}